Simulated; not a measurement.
{"reaction": "Al(CH3)3 + Si(O)(OSiH3)3 → Al(CH2)(CH3)2 + Si(OH)(OSiH3)3", "site": "Si(O)(OSiH3)3 stands for a non-bridging oxygen, which is an Si–O radical. The surface is silica.", "what": "Abstraction. It breaks C–H, and makes O–H.", "about": "In area-selective deposition, unwanted growth often starts at a few sites or flaws of the surface that should stay bare. This is one first reaction at such a site, of a precursor, a fragment of one, an inhibitor, a co-reactant or a by-product. The second reactant is a small molecule that stands for one site of a surface, and its other groups only cap the bonds that would go on into the solid. It's free in the gas, so it lacks the solid's stiffness, crowding and neighbouring sites, and a cap that bends round and binds can set a value or a trend. Each molecule is taken as a monomer, though some dimerise, as many of Al's do. The entropies and rates are those of two free molecules, so they don't give a chance of sticking to a surface. The reaction was listed by rule, so the same pair may react faster in another way, and its molecules may never have been made. A complex may be held by a cap, and needn't be the lowest. Formulas show which atoms were joined at the start, and no multiple bonds.", "method": {"program": "PySCF 2.15.1, in Gaussian basis sets with density fitting. Elements beyond Kr have scalar-relativistic core potentials, and lighter ones no relativity.", "search": "The learned potential OrbMol-v2 searched each molecule's shapes, conformers and spins. It sought the path from random guesses with the bonds half made, and by drawing the free molecules together, and followed each saddle down on both sides. Isomers of one complex are taken to interconvert freely.", "structures": "The lowest few forms of each molecule and the lowest path's saddles were relaxed in ωB97X-D3(BJ), in def2-TZVP with def2-SVP on C and H. So were that path's intermediates, and the reactants' complex and the deepest one where the potential binds them by over 34 kJ/mol, in one whole spin. That functional also gave the harmonic vibrations (by finite differences), the dipoles, the Mayer bond orders and the Hirshfeld charges, whose free atoms are spherical, spin-restricted Hartree–Fock ones.", "energies": "Single points on those structures in def2-TZVPD, with no counterpoise correction. ωB97M-V is the main method, and each molecule has the spin that is lowest in it. Open shells are unrestricted, and so is a singlet saddle, pair's complex or molecule with a partly filled d shell, where ωB97X-D3(BJ) finds that lower. Those states were tested for stability only in that functional, from which the others start. The d⁰ molecules of Cr, Ru and Os were tested too, unless a doubt says otherwise, but are taken as open shells only where all four functionals prefer that by 8 kJ/mol or more, since exact exchange favours it. Other singlet molecules are restricted and untested. r²SCAN has no exact exchange, and usually puts barriers too low. Spin–orbit coupling is left out, but for the levels of free O, OH and halogen atoms, which are from separate first-order PBE0 runs in our DFT code.", "CCSD(T)": "On restricted Hartree–Fock orbitals with a frozen core, in def2-TZVPP, plus MP2's change on going to def2-QZVPP. It isn't extrapolated to a complete basis. Transition metals' outer s and p shells, and the d shells of Ga to Br and In to I, are correlated in these valence bases with no counterpoise correction, which overbinds their saddles and complexes (by up to 26 kJ/mol, or 39%, in a few tests in MP2).", "thermal_terms": "Ideal gases at 1 bar, of rigid rotors with unscaled harmonic vibrations, each in one conformer. The entropy of modes under about 100 cm⁻¹ is damped by Grimme's formula. All the methods share these terms.", "rates": "Transition-state theory from the free reactants over each saddle, with Eckart's tunnelling. That is in series with their meeting, as hard spheres 5 Å across, and with the products' parting, by detailed balance with such a meeting (or for a single product, with its falling apart at kT/h). They're forward rates, in the limit of high pressure, with any complex in a steady state. An error of 10 kJ/mol changes one eightfold at 300 °C. The shared entropies' error can be tenfold too, and isn't in the spread."}, "known_errors": ["Against measurements on small molecules, ωB97M-V missed three of our five marks. Its reaction enthalpies are off by 7 kJ/mol on average (8%) in 27 cases with no transition metal, which passed, and by 20 (24%) in 14 with one, which missed. Its 16 rates of abstraction are off threefold on average, which passed. Its 12 other rates are off twentyfold, and their changes between like cases by 106%, which missed. The worst are its only two of transition metals: Ti(NMe2)4 with NH3 is ten million times too slow, for no known reason, and Fe(CO)4 with H2, which changes spin, 20,000 times too fast. Its 20 activation energies are off by 7 kJ/mol (42%), which missed. In that order CCSD(T), which lacks that Ti case, is off by 6%, 16%, elevenfold, eightfold and 21%. Four more cases have no calculated rate. Nearly all the rates are of silanes and germanes, and none is of Mo, W, Ru, Rh or Ir, nor of an exchange between centres, a silylation, an addition to an oxo or a transfer of O.", "In 47 random cases with a rate, most of them small, a separate search from other random starts gave one over ten times higher in 1 (2%), by 300,000 times, and over ten times lower in 2.", "DFT refines only the potential's lowest saddle for a stage, unless that fails. ", "No site's model was checked against a measurement on a surface. So a small difference between two sites may be chance."], "molecules": {"Al(CH3)3": {"spin": "singlet", "reacting_bonds": ["C–H 1.10 Å, order 0.94"], "dipole_D": 0.01, "symmetry_number": 6}, "Si(O)(OSiH3)3": {"spin": "doublet", "dipole_D": 1.33, "symmetry_number": 1}, "Al(CH2)(CH3)2": {"spin": "doublet", "charges_e": ["Al +0.56"], "dipole_D": 0.17, "symmetry_number": 2}, "Si(OH)(OSiH3)3": {"spin": "singlet", "reacting_bonds": ["O–H 0.96 Å, order 0.93"], "charges_e": ["O -0.31"], "dipole_D": 0.85, "symmetry_number": 1}}, "reaction_enthalpy_at_298_K_kJ_mol": {"ωB97M-V": -97.0, "PW6B95-D3(BJ)": -91.3, "PBE0-D3(BJ)": -94.9, "r²SCAN-D4": -96.7, "CCSD(T)": -107.6, "range": "16.3 kJ/mol, 17% of their mean size", "signs": "agree"}, "of_which_zero_point_kJ_mol": -1.3, "reaction_entropy_at_298_K_J_mol_K": -0.9, "ωB97M-V_reaction_free_energy_at_1_bar_kJ_mol": {"100 °C": -97.2, "200 °C": -98.3, "300 °C": -99.6, "400 °C": -101.2}, "paths": [{"whole_spin": "doublet", "tries": 200, "path": "The lowest that one search found. A lower one may exist.", "another_search": "Those tries were in two searches, and the other's path is 0.0 powers of ten slower at 300 °C in ωB97M-V.", "stages": [{"no_barrier": "On the potential the free reactants can fall together into the products' complex with no barrier. ωB97X-D3(BJ) single points at 18 places on that approach, from +4 to -178 kJ/mol over those molecules in their lowest spins, show none over 4 kJ/mol, though one between two of them wouldn't show, and that functional and basis tend to bind more than ωB97M-V does."}], "lowest_complexes_found": [{"what": "the reactants' complex", "enthalpy_over_the_free_reactants_at_298_K_kJ_mol": {"ωB97M-V": -276.1, "PW6B95-D3(BJ)": -278.0, "PBE0-D3(BJ)": -275.4, "r²SCAN-D4": -286.8, "range": "11.4 kJ/mol, 4% of their mean size", "signs": "agree"}, "entropy_at_298_K_J_mol_K": -188.7, "parting": ["C–H 1.09 Å, order 0.94"], "forming": ["O–H 3.04 Å, order 0.00"], "other_bonds_between_the_two": ["Al–O 1.73 Å, order 0.98"], "charge_on_the_first_reactants_atoms_e": 0.34, "spin_on_them": 0.98}]}], "rates": {"no_saddle": "The methods enter only by the reaction's free energy, so their agreement says nothing of the rate's error.", "°C": [100, 200, 300, 400], "log10_rate_constant_cm3_per_molecule_and_s": {"hard spheres": [-9.5, -9.5, -9.4, -9.4]}, "ωB97M-V_log10_chance_per_collision": [0.0, 0.0, 0.0, 0.0], "ωB97M-V_limited_at_300_°C_by": "the reactants' meeting, so this is only a ceiling, and the need to line up can make the real rate far lower"}, "doubts": ["Some of these results are doubtful; see the notes after them."], "notes_on_the_results": {"doubts": ["The pair has a bound form at -276 kJ/mol in ωB97M-V, far under both the free reactants and the products. Unless only a cap holds that, the molecule may stay on the site instead, or react in another way.", "At 100 °C and 1 bar a complex's free energy in ωB97M-V is 109 kJ/mol under both the free reactants' and the products'. So once collisions have cooled it the pair can be held there, and the products may come far more slowly than this rate, which counts only free reactants."]}, "run_times": ["search over shapes, conformers and spins, with the learned potential OrbMol-v2, 4 runs (12 to 18 atoms): 26 to 70 s each on 4 vCPUs (AMD EPYC, Intel Xeon).", "ωB97X-D3(BJ) relaxations and vibrations, and single points in four functionals, in PySCF, 2 runs (12 to 13 atoms): 295 to 320 s each on 4 vCPUs (AMD EPYC).", "ωB97X-D3(BJ) relaxations and vibrations, and single points in four functionals, in PySCF, 2 runs (17 to 18 atoms): 841 to 2,027 s each on 16 vCPUs (AMD EPYC, Intel Xeon).", "search for a reaction's path, with the learned potential OrbMol-v2, 2 runs (30 atoms): 736 to 1,081 s each on 16 vCPUs (AMD EPYC).", "ωB97X-D3(BJ) saddle search and vibrations, and single points in four functionals, in PySCF (30 atoms): 5,253 s on 32 vCPUs (AMD EPYC).", "ωB97X-D3(BJ) relaxation of a complex, its vibrations, and single points in four functionals, in PySCF, 2 runs (30 atoms): 3,481 to 5,288 s each on 32 vCPUs (AMD EPYC, Intel Xeon).", "ωB97X-D3(BJ) single points along a path, in PySCF (30 atoms): 2,529 s on 32 vCPUs (Intel Xeon).", "CCSD(T) in a triple-zeta basis, and MP2 in that and a quadruple-zeta one, in PySCF, 2 runs (12 to 13 atoms): 398 to 1,495 s each on 8 vCPUs (AMD EPYC).", "CCSD(T) in a triple-zeta basis, and MP2 in that and a quadruple-zeta one, in PySCF, 2 runs (17 to 18 atoms): 2,773 to 15,304 s each on 32 vCPUs (AMD EPYC, Intel Xeon)."]}